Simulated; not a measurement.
{"material": "P-4m2 HgCdTe₂(100) [zincblende (110)] on Pbam Bi₂Al₄O₉(100)", "family": "junctions of semiconductors and insulators", "design": {"substrate": "Bi2Al4O9", "film": "HgCdTe2", "fit": 1}, "method": "One abrupt interface between two stoichiometric slabs in vacuum, at 0 K, with the film strained to the substrate. Indices are on the axes of each space group's standard setting. Each crystal was relaxed beforehand in r²SCAN+rVV10 in VASP. The learned potential PET-MAD ranked its faces and endings, and with D3 chose the arrangement, and but for magnetic metals and some other magnets set the film's thinning and inner displacements and each slab's far face, which DFT holds as they are. r²SCAN+rVV10 in our DFT code (PAW, 480 eV, dipole correction) relaxed up to 6 Å on each side of the interface, and the same atoms of each slab alone, for up to three pairs of endings. The values are those of the pair with the highest work of separation less the cost of its two cuts, which is the potential's less what the bare slabs gain in DFT. Band edges are those of the unstrained bulk crystals in HSE06, plus any spin–orbit shift from r²SCAN in VASP, lined up by the atoms' potentials in each slab's middle, and followed to the interface along any field there.", "check_against_measurements": {"summary": "The valence offsets were compared with published measurements on 103 pairs, whatever face was measured, and the conduction offsets on 40, many of them derived from measured gaps. They were 0.91 and 0.93 eV off (root mean square). Half of the valence offsets were within 0.38 eV, but 19 missed by over 1 eV, and the worst by 3.9 eV. Sorted afterwards, those with a face that is said to be made neutral by a partly filled plane, or with a warning of a field, did no better than predicting no change, and those with a gap of over 6 eV were about 1.2 eV off. The work and the dipole are unchecked. About a fifth of the library was added after this comparison: most of its magnets, ordered alloys and semimetals, every crystal of over 24 atoms, and those with Pr, Nd or a noble gas.", "properties": {"valence offset": {"bar": "missed, with a mean error in a change of 0.92 eV, against a bar of 0.35 and 1.76 for predicting no change", "least_change_taken_as_resolved": "0.95 eV"}, "conduction offset": {"bar": "missed, with a mean error in a change of 0.70 eV, against a bar of 0.35 and 1.42 for predicting no change", "least_change_taken_as_resolved": "0.95 eV"}}}, "warnings": ["Spin–orbit coupling may close or invert HgCdTe₂'s gap, which these edges don't allow for, so they may be out by a few tenths of an eV.", "Under this face, HgCdTe₂'s ordered cell has planes with unlike shares of Hg and Cd, where a random alloy's are alike. So its bare levels and the values belong to this ordering and ending, and needn't be the alloy's.", "Only those faces of Bi₂Al₄O₉ that have small cells were tried, so it may have one of lower energy.", "HgCdTe₂ is a small ordered cell, which stands for a crystal whose mixed atoms are usually disordered. Its gap and band edges may differ from a random one's by a few tenths of an eV.", "Nothing tests how far the two crystals would react in time, or whether this interface could be grown. Other faces, endings or oxygen contents can give very different values."], "substrate": {"formula": "Bi2Al4O9", "space_group": "Pbam", "lattice_lengths_A": [7.695, 8.102, 5.677], "face": "(100)", "cells_in_the_ending": 1, "outer_planes_before_relaxing": "Bi, AlO₄ at 1.5 Å, Al₂O at 2.6 Å", "on_the_relaxed_bare_face": "each element's outermost atom lies at a depth of 0.0 Å for Bi, 1.2 Å for O and 2.1 Å for Al", "hse06_gap_eV": 3.86, "r2scan_rvv10_gap_without_spin_orbit_coupling_eV": 3.17, "spin_orbit_coupling_included": true, "bare_ionisation_energy_eV": 5.77, "bare_electron_affinity_eV": 1.91}, "film": {"formula": "HgCdTe2", "space_group": "P-4m2", "lattice_lengths_A": [4.609, 4.609, 6.555], "face": "(100)", "cells_in_the_ending": 1, "outer_planes_before_relaxing": "CdTe, HgTe at 2.3 Å", "on_the_relaxed_bare_face": "each element's outermost atom lies at a depth of 0.0 Å for Te, 0.8 Å for Cd and 2.4 Å for Hg", "note": "The lattice lengths are the unstrained crystal's, and the bare levels the strained film's.", "hse06_gap_eV": 0.43, "r2scan_rvv10_gap_without_spin_orbit_coupling_eV": 0.29, "spin_orbit_coupling_included": true, "bare_ionisation_energy_eV": 5.11, "bare_electron_affinity_eV": 4.68}, "fit": "3 cells of HgCdTe₂(100) on 2 of Bi₂Al₄O₉(100), with [011] along [010], in 92.0 Å² and 210 atoms; the film is strained by +1.2% and +0.3% in the plane and −0.5% along its normal", "values": {"valence_offset_eV": 0.69, "conduction_offset_eV": -2.74, "work_of_separation_J_per_m2": 0.15, "shortest_distance_across_A": 3.4, "interface_dipole_eV": 0.03, "alignment": "straddling (type I), with the lower conduction edge in HgCdTe₂ and the higher valence edge in HgCdTe₂"}, "standard_errors": {"valence_offset_eV": 0.11, "conduction_offset_eV": 0.11, "interface_dipole_eV": 0.05, "shortest_distance_across_A": 0.03}, "definitions": {"valence_offset_eV": "The film's valence edge less the substrate's.", "conduction_offset_eV": "The film's conduction edge less the substrate's.", "work_of_separation_J_per_m2": "The energy to part the interface into two relaxed slabs, with the film still strained.", "shortest_distance_across_A": "The shortest distance between an atom of the substrate and one of the film.", "interface_dipole_eV": "How far joining raises the film's levels against the substrate's, from where a common vacuum level puts them.", "standard_errors": "Rough allowances for tied endings, a field in a slab, charge in r²SCAN's bands or a semimetal's gap on the k-mesh. They aren't statistical, and leave out the method's own error."}, "search": ["the learned potential PET-MAD, with D3's dispersion, relaxed 32 placings of 2 pairs of endings, and has a work of separation of 0.18 J/m² for this one", "Bi₂Al₄O₉ ends, before relaxing and in one cell of its face, in Bi, AlO₄ at 1.5 Å, Al₂O at 2.6 Å", "HgCdTe₂ ends, before relaxing and in one cell of its face, in CdTe, HgTe at 2.3 Å", "HgCdTe₂'s indices are on its ordered cell's axes, and its (100) is the (110) face of its parent zincblende"], "other_endings": ["in the same DFT with HgCdTe₂ ending in HgTe, CdTe at 2.3 Å, which ranks 0.01 J/m² behind: valence offset +0.48 eV, conduction offset −2.95 eV, dipole −0.08 eV and work of separation 0.14 J/m², with a bare ionisation energy of 5.21 eV for HgCdTe₂ and Hg–Bi nearest across (its joined cell's furthest atom, of Hg, moved 0.94 Å)", "another pair of endings ties with the first, in this ranking or in the potential's alone, so its values could have come first"], "bonding": "shortest distance across 3.40 Å (Cd–Bi, the film's atom first); contacts within 1.17 times their covalent radii and 0.7 Å of both atoms' shortest: Cd–Bi 1.1 per nm² at 3.40 Å", "structure": {"cell_A": [[0.0, 8.102, 0.0], [-11.353, 0.0, 0.0], [0.0, 0.0, 57.6]], "symbols": "Bi Al O O O O Al Al O O O O O Al Bi Bi Al O O O O Al Al O O O O O Al Bi Bi Al O O O O Al Al O O O O O Al Bi Bi Al O O O O Al Al O O O O O Al Bi Bi Al O O O O Al Al O O O O O Al Bi Bi Al O O O O Al Al O O O O O Al Bi Bi Al O O O O Al Al O O O O O Al Bi Bi Al O O O O Al Al O O O O O Al Bi Bi Al O O O O Al Al O O O O O Al Bi Bi Al O O O O Al Al O O O O O Al Bi Hg Te Cd Te Hg Te Cd Te Hg Te Cd Te Hg Te Cd Te Hg Te Cd Te Hg Te Cd Te Hg Te Cd Te Hg Te Cd Te Hg Te Cd Te Hg Te Cd Te Hg Te Cd Te Hg Te Cd Te Hg Te Cd Te Hg Te Cd Te Hg Te Cd Te", "substrate_atoms": 150, "positions_from_the_learned_potential_A": [[-5.68, 1.06, 6.94], [-2.84, 2.26, 9.04], [-5.68, 7.5, 8.16], [-2.84, 7.45, 8.36], [-4.31, 1.79, 8.27], [-1.37, 1.78, 8.27], [-1.44, 7.83, 9.32], [-4.24, 7.83, 9.32], [-2.84, 3.84, 9.66], [-1.45, 6.4, 10.46], [-4.23, 6.4, 10.46], [-2.84, 0.95, 10.36], [-5.68, 0.48, 10.39], [-2.84, 5.3, 10.59], [-5.68, 2.69, 10.71], [-5.68, 6.75, 11.99], [-2.84, 1.32, 12.13], [-5.68, 4.59, 12.17], [-2.84, 4.76, 12.25], [-1.41, 2.36, 12.31], [-4.27, 2.36, 12.31], [-4.2, 4.05, 13.28], [-1.48, 4.05, 13.28], [-2.84, 0.0, 13.28], [-4.26, 5.72, 14.25], [-1.42, 5.72, 14.25], [-2.84, 3.34, 14.33], [-5.68, 3.5, 14.38], [-2.84, 6.79, 14.42], [-5.68, 1.34, 14.56], [-5.68, 5.39, 15.84], [-2.84, 2.74, 15.98], [-5.68, 7.55, 16.02], [-2.84, 7.4, 16.07], [-4.26, 1.67, 16.15], [-1.42, 1.67, 16.15], [-1.48, 0.0, 17.12], [-4.2, 0.0, 17.12], [-2.84, 4.05, 17.12], [-1.42, 6.43, 18.1], [-4.26, 6.43, 18.1], [-2.84, 0.71, 18.18], [-5.68, 0.55, 18.22], [-2.84, 5.36, 18.27], [-5.68, 2.71, 18.41], [-5.68, 6.76, 19.69], [-2.84, 1.31, 19.83], [-5.68, 4.61, 19.87], [-2.84, 4.76, 19.91], [-1.42, 2.38, 20.0], [-4.26, 2.38, 20.0], [-4.2, 4.05, 20.97], [-1.48, 4.05, 20.97], [-2.84, 0.0, 20.97], [-4.27, 5.74, 21.91], [-1.41, 5.76, 21.94], [-2.83, 3.34, 21.98], [-5.68, 3.51, 22.06], [-2.85, 6.78, 22.11], [-5.68, 1.35, 22.25], [-5.68, 5.42, 23.53], [-2.8, 2.8, 23.65], [-5.66, 7.63, 23.82], [-2.9, 7.15, 23.87], [-4.22, 1.73, 23.75], [-1.44, 1.67, 23.83], [-1.41, 0.23, 25.0], [-4.22, 0.3, 24.86], [-2.73, 4.26, 24.56], [-1.36, 6.41, 25.86], [-4.32, 6.2, 25.99], [-2.86, 0.63, 25.89], [-5.63, 0.62, 26.03], [-2.85, 5.83, 25.18], [-5.6, 7.09, 27.28], [-11.35, 1.06, 6.94], [-8.52, 2.26, 9.04], [-11.35, 7.5, 8.16], [-8.52, 7.45, 8.36], [-9.98, 1.79, 8.27], [-7.05, 1.78, 8.27], [-7.11, 7.83, 9.32], [-9.92, 7.83, 9.32], [-8.52, 3.84, 9.66], [-7.13, 6.4, 10.46], [-9.9, 6.4, 10.46], [-8.52, 0.95, 10.36], [-0.0, 0.48, 10.39], [-8.51, 5.3, 10.59], [-0.0, 2.69, 10.71], [-0.0, 6.75, 11.99], [-8.52, 1.32, 12.13], [-11.35, 4.59, 12.17], [-8.52, 4.76, 12.25], [-7.08, 2.36, 12.31], [-9.95, 2.36, 12.31], [-9.88, 4.05, 13.28], [-7.15, 4.05, 13.28], [-8.51, 0.0, 13.28], [-9.93, 5.72, 14.25], [-7.1, 5.72, 14.25], [-8.51, 3.34, 14.33], [0.0, 3.5, 14.38], [-8.51, 6.79, 14.42], [0.0, 1.34, 14.56], [0.0, 5.39, 15.84], [-8.51, 2.74, 15.98], [0.0, 7.55, 16.02], [-8.51, 7.4, 16.07], [-9.93, 1.67, 16.15], [-7.1, 1.67, 16.15], [-7.15, 0.0, 17.12], [-9.88, 0.0, 17.12], [-8.51, 4.05, 17.12], [-7.1, 6.43, 18.1], [-9.93, 6.43, 18.1], [-8.51, 0.71, 18.18], [0.0, 0.55, 18.22], [-8.51, 5.36, 18.27], [0.0, 2.71, 18.41], [0.0, 6.76, 19.69], [-8.51, 1.31, 19.83], [0.0, 4.61, 19.87], [-8.51, 4.76, 19.91], [-7.1, 2.38, 20.0], [-9.93, 2.38, 20.0], [-9.88, 4.05, 20.97], [-7.15, 4.05, 20.97], [-8.51, 0.0, 20.97], [-9.94, 5.75, 21.93], [-7.08, 5.75, 21.92], [-8.52, 3.34, 22.0], [-0.0, 3.51, 22.08], [-8.51, 6.79, 22.12], [-11.34, 1.34, 22.32], [-0.0, 5.41, 23.54], [-8.5, 2.8, 23.68], [-11.33, 7.64, 23.88], [-8.47, 7.15, 23.88], [-9.9, 1.72, 23.84], [-7.12, 1.69, 23.77], [-7.11, 0.25, 24.93], [-9.92, 0.26, 25.0], [-8.44, 4.27, 24.59], [-7.03, 6.42, 25.95], [-9.96, 6.38, 25.91], [-8.49, 0.69, 25.9], [-11.34, 0.57, 26.19], [-8.48, 5.85, 25.21], [-0.01, 6.93, 27.32], [-9.85, 5.14, 49.88], [-8.73, 2.72, 50.66], [-9.55, 1.52, 48.24], [-8.61, 6.93, 48.15], [-9.59, 5.51, 45.88], [-8.65, 2.83, 45.88], [-9.58, 1.45, 43.59], [-8.63, 6.88, 43.59], [-9.59, 5.51, 41.3], [-8.65, 2.83, 41.3], [-9.58, 1.45, 39.0], [-8.63, 6.88, 39.01], [-9.59, 5.51, 36.71], [-8.65, 2.83, 36.71], [-9.58, 1.45, 34.42], [-8.63, 6.88, 34.42], [-9.58, 5.57, 32.08], [-8.63, 2.86, 32.17], [-9.82, 1.19, 30.31], [-8.66, 6.82, 29.73], [-2.29, 7.84, 49.88], [-1.16, 5.42, 50.66], [-1.98, 4.22, 48.24], [-1.04, 1.53, 48.15], [-2.03, 0.11, 45.88], [-1.08, 5.53, 45.88], [-2.01, 4.15, 43.59], [-1.06, 1.48, 43.59], [-2.03, 0.11, 41.3], [-1.08, 5.53, 41.3], [-2.01, 4.15, 39.0], [-1.06, 1.48, 39.01], [-2.03, 0.11, 36.71], [-1.08, 5.53, 36.71], [-2.01, 4.15, 34.42], [-1.06, 1.48, 34.42], [-1.86, 0.25, 31.98], [-1.08, 5.57, 32.13], [-2.34, 3.81, 30.39], [-1.14, 1.42, 29.56], [-6.07, 2.44, 49.88], [-4.94, 0.02, 50.66], [-5.77, 6.92, 48.24], [-4.83, 4.23, 48.15], [-5.81, 2.81, 45.88], [-4.87, 0.12, 45.88], [-5.79, 6.85, 43.59], [-4.84, 4.18, 43.59], [-5.81, 2.81, 41.3], [-4.87, 0.12, 41.3], [-5.79, 6.85, 39.0], [-4.84, 4.18, 39.01], [-5.81, 2.81, 36.71], [-4.87, 0.12, 36.71], [-5.79, 6.85, 34.42], [-4.84, 4.18, 34.42], [-5.77, 2.81, 32.09], [-4.76, 0.15, 32.19], [-6.02, 6.37, 30.63], [-5.0, 3.98, 29.64]], "relaxed_positions_A": [[-5.68, 1.06, 6.94], [-2.84, 2.26, 9.04], [-5.68, 7.5, 8.16], [-2.84, 7.45, 8.36], [-4.31, 1.79, 8.27], [-1.37, 1.78, 8.27], [-1.44, 7.83, 9.32], [-4.24, 7.83, 9.32], [-2.84, 3.84, 9.66], [-1.45, 6.4, 10.46], [-4.23, 6.4, 10.46], [-2.84, 0.95, 10.36], [-5.68, 0.48, 10.39], [-2.84, 5.3, 10.59], [-5.68, 2.69, 10.71], [-5.68, 6.75, 11.99], [-2.84, 1.32, 12.13], [-5.68, 4.59, 12.17], [-2.84, 4.76, 12.25], [-1.41, 2.36, 12.31], [-4.27, 2.36, 12.31], [-4.2, 4.05, 13.28], [-1.48, 4.05, 13.28], [-2.84, 0.0, 13.28], [-4.26, 5.72, 14.25], [-1.42, 5.72, 14.25], [-2.84, 3.34, 14.33], [-5.68, 3.5, 14.38], [-2.84, 6.79, 14.42], [-5.68, 1.34, 14.56], [-5.68, 5.39, 15.84], [-2.84, 2.74, 15.98], [-5.68, 7.55, 16.02], [-2.84, 7.4, 16.07], [-4.26, 1.67, 16.15], [-1.42, 1.67, 16.15], [-1.48, 0.0, 17.12], [-4.2, 0.0, 17.12], [-2.84, 4.05, 17.12], [-1.42, 6.43, 18.1], [-4.26, 6.43, 18.1], [-2.84, 0.71, 18.18], [-5.68, 0.55, 18.22], [-2.84, 5.36, 18.27], [-5.68, 2.71, 18.41], [-5.68, 6.76, 19.69], [-2.84, 1.31, 19.83], [-5.68, 4.61, 19.87], [-2.84, 4.76, 19.91], [-1.42, 2.38, 20.0], [-4.26, 2.38, 20.0], [-4.2, 4.05, 20.97], [-1.48, 4.05, 20.97], [-2.84, 0.0, 20.97], [-4.28, 5.74, 21.92], [-1.41, 5.76, 21.95], [-2.83, 3.35, 21.98], [-5.68, 3.51, 22.07], [-2.86, 6.78, 22.11], [-5.69, 1.36, 22.24], [-5.68, 5.42, 23.52], [-2.79, 2.81, 23.64], [-5.65, 7.62, 23.83], [-2.94, 7.14, 23.89], [-4.22, 1.76, 23.75], [-1.45, 1.66, 23.83], [-1.41, 0.22, 25.01], [-4.21, 0.34, 24.84], [-2.7, 4.27, 24.56], [-1.36, 6.41, 25.87], [-4.29, 6.03, 26.14], [-2.86, 0.6, 25.91], [-5.61, 0.62, 26.04], [-2.86, 5.83, 25.21], [-5.58, 7.08, 27.28], [-11.35, 1.06, 6.94], [-8.52, 2.26, 9.04], [-11.35, 7.5, 8.16], [-8.52, 7.45, 8.36], [-9.98, 1.79, 8.27], [-7.05, 1.78, 8.27], [-7.11, 7.83, 9.32], [-9.92, 7.83, 9.32], [-8.52, 3.84, 9.66], [-7.13, 6.4, 10.46], [-9.9, 6.4, 10.46], [-8.52, 0.95, 10.36], [-0.0, 0.48, 10.39], [-8.51, 5.3, 10.59], [-0.0, 2.69, 10.71], [-0.0, 6.75, 11.99], [-8.52, 1.32, 12.13], [-11.35, 4.59, 12.17], [-8.52, 4.76, 12.25], [-7.08, 2.36, 12.31], [-9.95, 2.36, 12.31], [-9.88, 4.05, 13.28], [-7.15, 4.05, 13.28], [-8.51, 0.0, 13.28], [-9.93, 5.72, 14.25], [-7.1, 5.72, 14.25], [-8.51, 3.34, 14.33], [0.0, 3.5, 14.38], [-8.51, 6.79, 14.42], [0.0, 1.34, 14.56], [0.0, 5.39, 15.84], [-8.51, 2.74, 15.98], [0.0, 7.55, 16.02], [-8.51, 7.4, 16.07], [-9.93, 1.67, 16.15], [-7.1, 1.67, 16.15], [-7.15, 0.0, 17.12], [-9.88, 0.0, 17.12], [-8.51, 4.05, 17.12], [-7.1, 6.43, 18.1], [-9.93, 6.43, 18.1], [-8.51, 0.71, 18.18], [0.0, 0.55, 18.22], [-8.51, 5.36, 18.27], [0.0, 2.71, 18.41], [0.0, 6.76, 19.69], [-8.51, 1.31, 19.83], [0.0, 4.61, 19.87], [-8.51, 4.76, 19.91], [-7.1, 2.38, 20.0], [-9.93, 2.38, 20.0], [-9.88, 4.05, 20.97], [-7.15, 4.05, 20.97], [-8.51, 0.0, 20.97], [-9.95, 5.75, 21.94], [-7.08, 5.75, 21.93], [-8.52, 3.35, 22.0], [-0.01, 3.51, 22.09], [-8.51, 6.78, 22.12], [-11.34, 1.34, 22.32], [-0.0, 5.41, 23.54], [-8.49, 2.8, 23.68], [-11.34, 7.64, 23.88], [-8.49, 7.15, 23.89], [-9.9, 1.72, 23.84], [-7.12, 1.67, 23.78], [-7.1, 0.24, 24.94], [-9.9, 0.26, 24.99], [-8.42, 4.26, 24.6], [-7.01, 6.44, 25.95], [-9.95, 6.36, 25.94], [-8.48, 0.69, 25.91], [-11.33, 0.57, 26.19], [-8.47, 5.85, 25.21], [-0.0, 6.93, 27.32], [-9.87, 5.11, 49.84], [-8.74, 2.69, 50.62], [-9.57, 1.48, 48.2], [-8.63, 6.9, 48.12], [-9.61, 5.48, 45.85], [-8.67, 2.79, 45.84], [-9.6, 1.42, 43.55], [-8.64, 6.84, 43.55], [-9.61, 5.48, 41.26], [-8.67, 2.79, 41.26], [-9.6, 1.42, 38.97], [-8.64, 6.84, 38.97], [-9.61, 5.48, 36.68], [-8.67, 2.79, 36.68], [-9.6, 1.42, 34.38], [-8.64, 6.84, 34.39], [-9.6, 5.56, 32.01], [-8.64, 2.85, 32.15], [-9.82, 1.16, 30.3], [-8.64, 6.8, 29.69], [-2.3, 7.81, 49.84], [-1.17, 5.39, 50.62], [-2.0, 4.19, 48.2], [-1.06, 1.5, 48.12], [-2.04, 0.08, 45.85], [-1.1, 5.49, 45.84], [-2.03, 4.12, 43.55], [-1.08, 1.44, 43.55], [-2.04, 0.08, 41.26], [-1.1, 5.49, 41.26], [-2.03, 4.12, 38.97], [-1.08, 1.44, 38.97], [-2.04, 0.08, 36.68], [-1.1, 5.49, 36.68], [-2.03, 4.12, 34.38], [-1.08, 1.44, 34.39], [-1.88, 0.25, 31.92], [-1.1, 5.56, 32.11], [-2.35, 3.8, 30.36], [-1.14, 1.43, 29.52], [-6.09, 2.41, 49.84], [-4.96, -0.01, 50.62], [-5.79, 6.89, 48.2], [-4.85, 4.2, 48.12], [-5.83, 2.78, 45.85], [-4.88, 0.09, 45.84], [-5.81, 6.82, 43.55], [-4.86, 4.14, 43.55], [-5.83, 2.78, 41.26], [-4.88, 0.09, 41.26], [-5.81, 6.82, 38.97], [-4.86, 4.14, 38.97], [-5.83, 2.78, 36.68], [-4.88, 0.09, 36.68], [-5.81, 6.82, 34.38], [-4.86, 4.14, 34.39], [-5.78, 2.82, 32.01], [-4.77, 0.14, 32.18], [-6.01, 6.36, 30.58], [-5.0, 3.97, 29.58]], "largest_force_eV_per_A": 0.077}, "run_times": ["structure search with the learned potential PET-MAD and D3 (210 atoms): 770 s on 16 vCPUs (AMD EPYC).", "r²SCAN+rVV10 potentials and edges of a bulk crystal in our DFT code, 2 runs (4 to 30 atoms): 4 to 7 s each on 16 vCPUs (AMD EPYC).", "HSE06 band edges of a bulk crystal in our DFT code (30 atoms): 16 s on 60 vCPUs (AMD EPYC).", "HSE06 band edges of a bulk crystal in our DFT code (4 atoms): 8 s on 16 vCPUs (AMD EPYC).", "r²SCAN+rVV10 relaxation of a slab in our DFT code, 5 runs (60 to 210 atoms): 74 to 950 s each on 16 vCPUs (Intel Xeon).", "r²SCAN+rVV10 single point of a slab in our DFT code, 5 runs (60 to 210 atoms): 65 to 1,393 s each on 16 vCPUs (Intel Xeon)."]}